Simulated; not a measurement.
{"series": "Wet etching by HF₂⁻ with NH₄⁺, with 3 further water molecules: Si–NHSiH₃, with NH₂ or CH₃ on the centre", "what_changes": "the number of CH₃ groups on the centre", "about": "These values are gathered from the members' own records, and the series may have further members that aren't given here. A pair of members is compared in the methods that have both. The methods disagree on it if two put it in opposite orders, each by more than any stated margin, and it's otherwise too close to tell if one is within that margin. Signs are counted likewise. A percentage is null where the mean size is within the margin. Agreement between methods doesn't show that they're right.", "quantities": [{"quantity": "the free-energy barrier at 25 °C, in kJ/mol, as the largest rise from the separate reactants, their complex or an intermediate", "methods_and_checks": ["Each cluster is a free molecule, whose name gives the bond that breaks after a dash, or as atoms 1 and 2 of its SMILES, and one step's rate isn't a film's etch rate. The functionals' values are def2-TZVPD single points by PySCF 2.15.1, in SMD water unless another continuum is named, on B3LYP-D4's structures, which a learned potential proposed, and with B3LYP-D4's vibrations. Any CCSD(T) is Psi4 1.11's DLPNO, with MP2's correction to the basis limit and ωB97M-V's solvation. The separate reactants are the cluster alone, and the etchant with its waters, each at 1 mol/L but for water, which is pure. Every method's barrier is along the path whose top is the lowest found by ωB97M-V, though it may start from a minimum beside that path, and every method's highest free energy is on that same path, which needn't be the lowest by the other methods. These calculations missed their check against measurements. ωB97M-V's barriers are 13 kJ/mol (17%) off on average for molecules in water, and order 49 of 53 clearly different pairs rightly, but its differences are about as far off as the measured ones are large. Against films' etch rates it's 27 kJ/mol (30%) off for Si, Ge and their compounds, and 44 (54%) too low for metals' oxides. It orders only 24 of 35 clear pairs of films rightly, and wrongly makes nitride faster than silica in dilute HF, and Ge slower than Si in H₂O₂.", "The etchant's parts start together, and the cost of bringing them together from a dilute bath is left out."]}, {"quantity": "the path's highest free energy above the separate reactants at 25 °C, in kJ/mol", "methods_and_checks": ["Each cluster is a free molecule, whose name gives the bond that breaks after a dash, or as atoms 1 and 2 of its SMILES, and one step's rate isn't a film's etch rate. The functionals' values are def2-TZVPD single points by PySCF 2.15.1, in SMD water unless another continuum is named, on B3LYP-D4's structures, which a learned potential proposed, and with B3LYP-D4's vibrations. Any CCSD(T) is Psi4 1.11's DLPNO, with MP2's correction to the basis limit and ωB97M-V's solvation. The separate reactants are the cluster alone, and the etchant with its waters, each at 1 mol/L but for water, which is pure. Every method's barrier is along the path whose top is the lowest found by ωB97M-V, though it may start from a minimum beside that path, and every method's highest free energy is on that same path, which needn't be the lowest by the other methods. These calculations missed their check against measurements. ωB97M-V's barriers are 13 kJ/mol (17%) off on average for molecules in water, and order 49 of 53 clearly different pairs rightly, but its differences are about as far off as the measured ones are large. Against films' etch rates it's 27 kJ/mol (30%) off for Si, Ge and their compounds, and 44 (54%) too low for metals' oxides. It orders only 24 of 35 clear pairs of films rightly, and wrongly makes nitride faster than silica in dilute HF, and Ge slower than Si in H₂O₂.", "The etchant's parts start together, and the cost of bringing them together from a dilute bath is left out."], "members": [{"member": "Si(NH₂)₃–NHSiH₃", "ωB97M-V": 16.3, "PBE0-D3(BJ)": 20.9, "r²SCAN-D4": 10.3, "LC-ωPBE-D3(BJ)": 16.5, "ωB97M-V in C-PCM": 36.0}, {"member": "Si(CH₃)(NH₂)₂–NHSiH₃", "ωB97M-V": 25.6, "PBE0-D3(BJ)": 27.3, "r²SCAN-D4": 18.6, "LC-ωPBE-D3(BJ)": 26.2, "ωB97M-V in C-PCM": 38.7}, {"member": "Si(CH₃)₂(NH₂)–NHSiH₃", "ωB97M-V": 28.0, "PBE0-D3(BJ)": 29.4, "r²SCAN-D4": 23.7, "LC-ωPBE-D3(BJ)": 25.4, "ωB97M-V in C-PCM": 41.4}, {"member": "Si(CH₃)₃–NHSiH₃", "ωB97M-V": 62.3, "PBE0-D3(BJ)": 67.2, "r²SCAN-D4": 62.3, "LC-ωPBE-D3(BJ)": 60.0, "ωB97M-V in C-PCM": 82.3}], "agreement": {"margin": 4.0, "all methods": {"on_each_member's_sign": {"agree": 4, "disagree": 0}, "on_each_pair's_order": {"agree": 4, "disagree": 0, "too_close_to_tell": 2}}, "PBE0-D3(BJ) against ωB97M-V": {"on_each_member's_sign": {"agree": 4, "disagree": 0}, "on_each_pair's_order": {"agree": 5, "disagree": 0, "too_close_to_tell": 1}, "mean_difference": 3.15, "mean_absolute_difference_as_percent_of_the_mean_size": 9.5, "mean_absolute_difference_in_changes_between_members_as_percent_of_their_mean_size": 9.5}, "r²SCAN-D4 against ωB97M-V": {"on_each_member's_sign": {"agree": 4, "disagree": 0}, "on_each_pair's_order": {"agree": 5, "disagree": 0, "too_close_to_tell": 1}, "mean_difference": -4.33, "mean_absolute_difference_as_percent_of_the_mean_size": 13.1, "mean_absolute_difference_in_changes_between_members_as_percent_of_their_mean_size": 16.2}, "LC-ωPBE-D3(BJ) against ωB97M-V": {"on_each_member's_sign": {"agree": 4, "disagree": 0}, "on_each_pair's_order": {"agree": 5, "disagree": 0, "too_close_to_tell": 1}, "mean_difference": -1.03, "mean_absolute_difference_as_percent_of_the_mean_size": 4.3, "mean_absolute_difference_in_changes_between_members_as_percent_of_their_mean_size": 8.6}, "ωB97M-V in C-PCM against ωB97M-V": {"on_each_member's_sign": {"agree": 4, "disagree": 0}, "on_each_pair's_order": {"agree": 4, "disagree": 0, "too_close_to_tell": 2}, "mean_difference": 16.6, "mean_absolute_difference_as_percent_of_the_mean_size": 50.1, "mean_absolute_difference_in_changes_between_members_as_percent_of_their_mean_size": 19.2}}}]}